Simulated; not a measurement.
{"material": "P6/mmm BaAg₅(0001) on P-4m2 Ga₂AsP(100) [zincblende (110)]", "family": "metals on semiconductors and insulators", "design": {"substrate": "Ga2AsP", "film": "BaAg5", "fit": 1}, "method": "One abrupt interface between two stoichiometric slabs in vacuum, at 0 K, with the film strained to the substrate. Indices are on the axes of each space group's standard setting. Each crystal was relaxed beforehand in r²SCAN+rVV10 in VASP. The learned potential PET-MAD ranked its faces and endings, and with D3 chose the arrangement, and but for magnetic metals and some other magnets set the film's thinning and inner displacements and each slab's far face, which DFT holds as they are. r²SCAN+rVV10 in our DFT code (PAW, 480 eV, dipole correction) relaxed up to 6 Å on each side of the interface, and the same atoms of each slab alone, for up to three pairs of endings. The values are those of the pair with the highest work of separation less the cost of its two cuts, which is the potential's less what the bare slabs gain in DFT. Band edges are those of the unstrained bulk crystals in HSE06, plus any spin–orbit shift from r²SCAN in VASP, lined up by the atoms' potentials in each slab's middle, and followed to the interface along any field there.", "check_against_measurements": {"summary": "The barriers were compared with published measurements on 249 pairs, whatever face was measured and with a pair's two barriers related by its measured gap, and were 0.45 eV off for electrons and 0.53 for holes (root mean square), with the largest misses on wide gaps. Their differences between two substrates under one metal beat predicting none, though for electrons only narrowly without the gaps of over 5 eV, but those between two metals on one substrate didn't: they were 0.44 eV off against 0.38, though 70% of those measured at 0.2 eV or more had the right sign. The works were compared with those of 62 pairs, mostly from liquid drops on ceramics or glass and then raised by 28% (the median by which the solid metals' calculated surface energies exceed their liquids' measured surface tensions), and were 0.76 J/m² too high on average, most of all on nitrides, SiC and diamond, and their differences were worse than predicting none (1.04 against 0.54 J/m²). The dipole is unchecked. Where two metals' barriers were calculated to differ by 0.65 eV or more, the measured difference was typically a third of that, so a ranking of metals is the calculation's, and may not hold in real contacts. The 25 electron barriers that were calculated at 0.6 eV or less, with 1.5 eV or more for holes, were 0.5 eV too low on average. About a fifth of the library was added after this comparison: most of its magnets, ordered alloys and semimetals, every crystal of over 24 atoms, and those with Pr, Nd or a noble gas. Eleven electron barriers with those metals, seven of them Cr's, were then 0.77 eV off, or 0.43 without Cr on BN, which was 2.2 eV too low. Three more were stopped unfinished.", "properties": {"electron barrier": {"bar": "missed, with an error in a change of substrate of 0.63 eV, against a bar of 0.40 and 1.31 for predicting no change", "least_change_taken_as_resolved": "0.65 eV"}, "hole barrier": {"bar": "missed, with an error in a change of substrate of 0.80 eV, against a bar of 0.40 and 1.71 for predicting no change", "least_change_taken_as_resolved": "0.8 eV"}}, "failed": {"a barrier's change between two metals on one substrate": "an error of 0.44 eV, against a bar of 0.40 and 0.38 for predicting no change", "work of separation": "an error in a change of 1.04 J/m², against a bar of 0.45 and 0.54 for predicting no change"}}, "known_limit": "Against measurements of liquid metals on crystals with a gap, this method's works of separation did worse than predicting no change. They are those of ideal, clean faces, and can be many times the measured ones, above all on diamond, SiC and nitrides.", "warnings": ["Under this face, Ga₂AsP's ordered cell has planes with unlike shares of As and P, where a random alloy's are alike. So its bare levels and the values belong to this ordering and ending, and needn't be the alloy's.", "Ga₂AsP is a small ordered cell, which stands for a crystal whose mixed atoms are usually disordered. Its gap and band edges may differ from a random one's by a few tenths of an eV.", "Nothing tests how far the two crystals would react in time, or whether this interface could be grown. Other faces, endings or oxygen contents can give very different values."], "substrate": {"formula": "Ga2AsP", "space_group": "P-4m2", "lattice_lengths_A": [3.912, 3.912, 5.561], "face": "(100)", "cells_in_the_ending": 1, "outer_planes_before_relaxing": "GaP, GaAs at 2.0 Å", "on_the_relaxed_bare_face": "each element's outermost atom lies at a depth of 0.0 Å for P, 0.5 Å for Ga and 2.1 Å for As", "hse06_gap_eV": 1.76, "r2scan_rvv10_gap_without_spin_orbit_coupling_eV": 1.45, "spin_orbit_coupling_included": true, "bare_ionisation_energy_eV": 5.4, "bare_electron_affinity_eV": 3.64}, "film": {"formula": "BaAg5", "space_group": "P6/mmm", "lattice_lengths_A": [5.825, 5.825, 4.541], "face": "(0001)", "cells_in_the_ending": 1, "outer_planes_before_relaxing": "BaAg₂, Ag₃ at 2.3 Å", "on_the_relaxed_bare_face": "each element's outermost atom lies at a depth of 0.0 Å for Ba and 0.7 Å for Ag", "note": "The lattice lengths are the unstrained crystal's, and the bare levels the strained film's.", "bare_work_function_eV": 2.49}, "fit": "4 cells of BaAg₅(0001) on 5 of Ga₂AsP(100), with [11-20] along [001], in 108.8 Å² and 192 atoms; the film is strained by −3.1% and −4.5% in the plane and +3.7% along its normal", "values": {"electron_barrier_eV": 1.04, "hole_barrier_eV": 0.72, "work_of_separation_J_per_m2": 1.25, "shortest_distance_across_A": 2.56, "interface_dipole_eV": -2.19}, "standard_errors": {}, "definitions": {"electron_barrier_eV": "The substrate's conduction edge less the Fermi level.", "hole_barrier_eV": "The Fermi level less the substrate's valence edge.", "work_of_separation_J_per_m2": "The energy to part the interface into two relaxed slabs, with the film still strained.", "shortest_distance_across_A": "The shortest distance between an atom of the substrate and one of the film.", "interface_dipole_eV": "How far joining raises the film's levels against the substrate's, from where a common vacuum level puts them."}, "search": ["the learned potential PET-MAD, with D3's dispersion, relaxed 32 placings of 4 pairs of endings, and has a work of separation of 1.30 J/m² for this one", "Ga₂AsP ends, before relaxing and in one cell of its face, in GaP, GaAs at 2.0 Å", "BaAg₅ ends, before relaxing and in one cell of its face, in BaAg₂, Ag₃ at 2.3 Å", "Ga₂AsP's indices are on its ordered cell's axes, and its (100) is the (110) face of its parent zincblende"], "other_endings": ["in the same DFT with BaAg₅ ending in Ag₃, BaAg₂ at 2.3 Å, which ranks 0.04 J/m² behind: electron barrier 1.25 eV, hole barrier 0.51 eV, dipole −0.65 eV and work of separation 1.21 J/m², with a bare work function of 4.23 eV for BaAg₅ and Ag–P nearest across (its joined cell's furthest atom, of Ba, moved 0.51 Å)", "in the same DFT with Ga₂AsP ending in GaAs, GaP at 2.0 Å, which ranks 0.11 J/m² behind: electron barrier 1.10 eV, hole barrier 0.66 eV, dipole −2.23 eV and work of separation 1.13 J/m², with a bare ionisation energy of 5.38 eV for Ga₂AsP and Ag–Ga nearest across (its joined cell's furthest atom, of Ba, moved 0.64 Å)"], "bonding": "shortest distance across 2.56 Å (Ag–P, the film's atom first); contacts within 1.17 times their covalent radii and 0.7 Å of both atoms' shortest: Ag–P 3.7 per nm² at 2.56–2.84 Å, Ag–Ga 5.5 per nm² at 2.63–2.73 Å, Ba–P 3.7 per nm² at 2.99–3.26 Å, Ba–Ga 5.5 per nm² at 3.25–3.87 Å, Ba–As 0.9 per nm² at 3.53 Å", "structure": {"cell_A": [[0.0, 5.561, 0.0], [-19.561, 0.0, 0.0], [0.0, 0.0, 50.4]], "symbols": "Ga As Ga P Ga As Ga P Ga As Ga P Ga As Ga P Ga As Ga P Ga As Ga P Ga As Ga P Ga As Ga P Ga As Ga P Ga As Ga P Ga As Ga P Ga As Ga P Ga As Ga P Ga As Ga P Ga As Ga P Ga As Ga P Ga As Ga P Ga As Ga P Ga As Ga P Ga As Ga P Ga As Ga P Ga As Ga P Ga As Ga P Ga As Ga P Ga As Ga P Ga As Ga P Ga As Ga P Ga As Ga P Ga As Ga P Ga As Ga P Ag Ag Ag Ba Ag Ag Ag Ag Ag Ba Ag Ag Ag Ag Ag Ba Ag Ag Ag Ag Ag Ba Ag Ag Ag Ag Ag Ba Ag Ag Ag Ag Ag Ba Ag Ag Ag Ag Ag Ba Ag Ag Ag Ag Ag Ba Ag Ag Ag Ag Ag Ba Ag Ag Ag Ag Ag Ba Ag Ag Ag Ag Ag Ba Ag Ag Ag Ag Ag Ba Ag Ag", "substrate_atoms": 120, "positions_from_the_learned_potential_A": [[-13.69, 4.55, 7.98], [-15.65, 0.17, 7.25], [-15.64, 1.43, 9.37], [-13.69, 2.78, 9.52], [-13.69, 4.15, 11.47], [-15.65, 0.04, 11.41], [-15.65, 1.44, 13.39], [-13.69, 2.78, 13.39], [-13.69, 4.12, 15.35], [-15.65, 0.0, 15.35], [-15.65, 1.44, 17.31], [-13.69, 2.78, 17.31], [-13.69, 4.12, 19.26], [-15.65, 0.0, 19.26], [-15.65, 1.44, 21.22], [-13.69, 2.78, 21.22], [-13.69, 4.12, 23.17], [-15.65, 0.0, 23.17], [-15.65, 1.46, 25.1], [-13.67, 2.75, 25.08], [-13.73, 4.09, 26.99], [-15.63, 0.04, 27.04], [-15.66, 1.3, 29.09], [-13.84, 2.9, 28.95], [-9.78, 4.55, 7.98], [-11.74, 0.17, 7.25], [-11.73, 1.43, 9.37], [-9.78, 2.78, 9.52], [-9.78, 4.15, 11.47], [-11.73, 0.04, 11.41], [-11.74, 1.44, 13.39], [-9.78, 2.78, 13.39], [-9.78, 4.12, 15.35], [-11.74, 0.0, 15.35], [-11.74, 1.44, 17.31], [-9.78, 2.78, 17.31], [-9.78, 4.12, 19.26], [-11.74, 0.0, 19.26], [-11.74, 1.44, 21.22], [-9.78, 2.78, 21.22], [-9.78, 4.12, 23.17], [-11.74, 0.0, 23.17], [-11.71, 1.38, 25.19], [-9.79, 2.77, 25.18], [-9.79, 4.02, 27.21], [-11.75, 5.5, 27.19], [-12.08, 1.42, 29.13], [-9.79, 2.57, 29.14], [-5.87, 4.55, 7.98], [-7.82, 0.17, 7.25], [-7.82, 1.43, 9.37], [-5.86, 2.78, 9.52], [-5.86, 4.15, 11.47], [-7.82, 0.04, 11.41], [-7.82, 1.44, 13.39], [-5.87, 2.78, 13.39], [-5.87, 4.12, 15.35], [-7.82, 0.0, 15.35], [-7.82, 1.44, 17.31], [-5.87, 2.78, 17.31], [-5.87, 4.12, 19.26], [-7.82, 0.0, 19.26], [-7.82, 1.44, 21.22], [-5.87, 2.78, 21.22], [-5.87, 4.12, 23.17], [-7.82, 0.0, 23.17], [-7.86, 1.39, 25.18], [-5.9, 2.75, 25.08], [-5.85, 4.1, 26.99], [-7.82, 5.5, 27.19], [-7.5, 1.44, 29.11], [-5.73, 2.91, 28.96], [-1.96, 4.55, 7.98], [-3.91, 0.17, 7.25], [-3.91, 1.43, 9.37], [-1.95, 2.78, 9.52], [-1.95, 4.15, 11.47], [-3.91, 0.04, 11.41], [-3.91, 1.44, 13.39], [-1.96, 2.78, 13.39], [-1.96, 4.12, 15.35], [-3.91, 0.0, 15.35], [-3.91, 1.44, 17.31], [-1.96, 2.78, 17.31], [-1.96, 4.12, 19.26], [-3.91, 0.0, 19.26], [-3.91, 1.44, 21.22], [-1.96, 2.78, 21.22], [-1.96, 4.12, 23.17], [-3.91, 0.0, 23.17], [-3.92, 1.47, 25.1], [-1.95, 2.79, 25.12], [-2.03, 4.18, 27.04], [-3.94, 0.04, 27.04], [-3.93, 1.3, 29.09], [-2.04, 2.9, 29.05], [-17.61, 4.55, 7.98], [-19.56, 0.17, 7.25], [-19.55, 1.43, 9.37], [-17.6, 2.78, 9.52], [-17.6, 4.15, 11.47], [-19.56, 0.04, 11.41], [0.0, 1.44, 13.39], [-17.61, 2.78, 13.39], [-17.61, 4.12, 15.35], [0.0, 0.0, 15.35], [0.0, 1.44, 17.31], [-17.61, 2.78, 17.31], [-17.61, 4.12, 19.26], [0.0, 0.0, 19.26], [0.0, 1.44, 21.22], [-17.61, 2.78, 21.22], [-17.61, 4.12, 23.17], [0.0, 0.0, 23.17], [-0.0, 1.45, 25.1], [-17.62, 2.79, 25.12], [-17.54, 4.18, 27.03], [-0.01, 0.01, 27.1], [-0.02, 1.98, 28.51], [-17.54, 2.89, 29.04], [-7.31, 4.14, 43.15], [-9.75, 2.75, 43.14], [-7.31, 1.35, 43.15], [-9.74, 5.53, 40.98], [-6.49, 5.53, 40.8], [-8.1, 2.75, 40.8], [-7.3, 4.13, 38.48], [-9.75, 2.75, 38.48], [-7.3, 1.35, 38.48], [-9.75, 5.55, 36.12], [-6.52, 5.49, 36.13], [-8.1, 2.78, 36.13], [-7.36, 4.16, 33.69], [-9.75, 2.75, 33.8], [-7.33, 1.35, 33.82], [-9.76, 5.3, 30.78], [-6.56, 0.11, 31.32], [-8.18, 2.56, 31.46], [-2.42, 1.36, 43.15], [-4.86, 5.53, 43.14], [-2.42, 4.14, 43.15], [-4.85, 2.75, 40.98], [-1.6, 2.75, 40.8], [-3.21, 5.53, 40.8], [-2.41, 1.35, 38.48], [-4.86, 5.53, 38.48], [-2.41, 4.13, 38.48], [-4.86, 2.72, 36.19], [-1.61, 2.79, 36.13], [-3.21, 5.49, 36.13], [-2.4, 1.33, 33.85], [-4.88, 5.54, 33.82], [-2.33, 4.17, 33.65], [-4.83, 2.88, 31.82], [-1.46, 2.35, 31.49], [-3.34, 0.14, 31.38], [-17.09, 4.14, 43.15], [-19.53, 2.75, 43.14], [-17.09, 1.35, 43.15], [-19.53, 5.53, 40.98], [-16.27, 5.53, 40.8], [-17.89, 2.75, 40.8], [-17.08, 4.13, 38.48], [-19.53, 2.75, 38.48], [-17.08, 1.35, 38.48], [-19.53, 5.55, 36.11], [-16.29, 5.49, 36.13], [-17.89, 2.79, 36.13], [-17.17, 4.17, 33.66], [-19.53, 2.71, 33.79], [-17.11, 1.33, 33.85], [-19.54, 5.02, 30.66], [-16.18, 0.13, 31.38], [-18.04, 2.36, 31.49], [-12.2, 1.36, 43.15], [-14.64, 5.53, 43.14], [-12.2, 4.14, 43.15], [-14.64, 2.75, 40.98], [-11.38, 2.75, 40.8], [-12.99, 5.53, 40.8], [-12.19, 1.35, 38.48], [-14.64, 5.53, 38.48], [-12.19, 4.13, 38.48], [-14.64, 2.71, 36.19], [-11.39, 2.78, 36.14], [-12.98, 5.49, 36.13], [-12.17, 1.34, 33.83], [-14.63, 5.54, 33.83], [-12.14, 4.16, 33.69], [-14.67, 2.86, 31.83], [-11.32, 2.56, 31.46], [-12.94, 0.1, 31.34]], "relaxed_positions_A": [[-13.69, 4.55, 7.98], [-15.65, 0.17, 7.25], [-15.64, 1.43, 9.37], [-13.69, 2.78, 9.52], [-13.69, 4.15, 11.47], [-15.65, 0.04, 11.41], [-15.65, 1.44, 13.39], [-13.69, 2.78, 13.39], [-13.69, 4.12, 15.35], [-15.65, 0.0, 15.35], [-15.65, 1.44, 17.31], [-13.69, 2.78, 17.31], [-13.69, 4.12, 19.26], [-15.65, 0.0, 19.26], [-15.65, 1.44, 21.22], [-13.69, 2.78, 21.22], [-13.69, 4.12, 23.17], [-15.65, 0.0, 23.17], [-15.64, 1.46, 25.11], [-13.67, 2.74, 25.08], [-13.72, 4.08, 27.0], [-15.62, 0.02, 27.06], [-15.69, 1.26, 29.14], [-13.86, 2.87, 28.95], [-9.78, 4.55, 7.98], [-11.74, 0.17, 7.25], [-11.73, 1.43, 9.37], [-9.78, 2.78, 9.52], [-9.78, 4.15, 11.47], [-11.73, 0.04, 11.41], [-11.74, 1.44, 13.39], [-9.78, 2.78, 13.39], [-9.78, 4.12, 15.35], [-11.74, 0.0, 15.35], [-11.74, 1.44, 17.31], [-9.78, 2.78, 17.31], [-9.78, 4.12, 19.26], [-11.74, 0.0, 19.26], [-11.74, 1.44, 21.22], [-9.78, 2.78, 21.22], [-9.78, 4.12, 23.17], [-11.74, 0.0, 23.17], [-11.71, 1.38, 25.2], [-9.78, 2.77, 25.17], [-9.78, 4.0, 27.22], [-11.74, 5.49, 27.2], [-12.07, 1.41, 29.16], [-9.78, 2.56, 29.16], [-5.87, 4.55, 7.98], [-7.82, 0.17, 7.25], [-7.82, 1.43, 9.37], [-5.86, 2.78, 9.52], [-5.86, 4.15, 11.47], [-7.82, 0.04, 11.41], [-7.82, 1.44, 13.39], [-5.87, 2.78, 13.39], [-5.87, 4.12, 15.35], [-7.82, 0.0, 15.35], [-7.82, 1.44, 17.31], [-5.87, 2.78, 17.31], [-5.87, 4.12, 19.26], [-7.82, 0.0, 19.26], [-7.82, 1.44, 21.22], [-5.87, 2.78, 21.22], [-5.87, 4.12, 23.17], [-7.82, 0.0, 23.17], [-7.85, 1.38, 25.2], [-5.89, 2.75, 25.08], [-5.84, 4.09, 27.0], [-7.82, 5.49, 27.2], [-7.48, 1.42, 29.15], [-5.7, 2.88, 28.95], [-1.96, 4.55, 7.98], [-3.91, 0.17, 7.25], [-3.91, 1.43, 9.37], [-1.95, 2.78, 9.52], [-1.95, 4.15, 11.47], [-3.91, 0.04, 11.41], [-3.91, 1.44, 13.39], [-1.96, 2.78, 13.39], [-1.96, 4.12, 15.35], [-3.91, 0.0, 15.35], [-3.91, 1.44, 17.31], [-1.96, 2.78, 17.31], [-1.96, 4.12, 19.26], [-3.91, 0.0, 19.26], [-3.91, 1.44, 21.22], [-1.96, 2.78, 21.22], [-1.96, 4.12, 23.17], [-3.91, 0.0, 23.17], [-3.92, 1.46, 25.11], [-1.96, 2.78, 25.11], [-2.03, 4.16, 27.04], [-3.94, 0.03, 27.05], [-3.88, 1.26, 29.14], [-2.0, 2.86, 29.06], [-17.61, 4.55, 7.98], [-19.56, 0.17, 7.25], [-19.55, 1.43, 9.37], [-17.6, 2.78, 9.52], [-17.6, 4.15, 11.47], [-19.56, 0.04, 11.41], [0.0, 1.44, 13.39], [-17.61, 2.78, 13.39], [-17.61, 4.12, 15.35], [0.0, 0.0, 15.35], [0.0, 1.44, 17.31], [-17.61, 2.78, 17.31], [-17.61, 4.12, 19.26], [0.0, 0.0, 19.26], [0.0, 1.44, 21.22], [-17.61, 2.78, 21.22], [-17.61, 4.12, 23.17], [0.0, 0.0, 23.17], [-0.0, 1.46, 25.08], [-17.6, 2.78, 25.11], [-17.53, 4.15, 27.04], [-0.0, -0.03, 27.04], [-0.01, 1.99, 28.34], [-17.57, 2.85, 29.05], [-7.31, 4.18, 43.2], [-9.76, 2.79, 43.19], [-7.31, 1.39, 43.2], [-9.75, 5.57, 41.03], [-6.5, 5.57, 40.85], [-8.11, 2.79, 40.85], [-7.3, 4.17, 38.53], [-9.75, 2.79, 38.53], [-7.31, 1.39, 38.53], [-9.75, 5.62, 36.13], [-6.53, 5.51, 36.17], [-8.1, 2.84, 36.17], [-7.37, 4.2, 33.72], [-9.75, 2.77, 33.83], [-7.33, 1.39, 33.88], [-9.76, 5.3, 30.78], [-6.59, 0.15, 31.39], [-8.18, 2.58, 31.51], [-2.42, 1.4, 43.2], [-4.87, 5.57, 43.19], [-2.42, 4.18, 43.2], [-4.86, 2.79, 41.03], [-1.61, 2.79, 40.85], [-3.22, 5.57, 40.85], [-2.41, 1.39, 38.53], [-4.86, 5.57, 38.53], [-2.42, 4.17, 38.53], [-4.86, 2.74, 36.21], [-1.62, 2.83, 36.18], [-3.21, 5.51, 36.18], [-2.4, 1.39, 33.89], [-4.88, 5.6, 33.86], [-2.36, 4.21, 33.74], [-4.85, 2.93, 31.83], [-1.51, 2.53, 31.55], [-3.27, 0.17, 31.45], [-17.09, 4.18, 43.2], [-19.54, 2.79, 43.19], [-17.09, 1.39, 43.2], [-19.53, 5.57, 41.03], [-16.28, 5.57, 40.85], [-17.89, 2.79, 40.85], [-17.08, 4.17, 38.53], [-19.53, 2.79, 38.53], [-17.09, 1.39, 38.53], [-19.53, 5.6, 36.09], [-16.29, 5.51, 36.18], [-17.88, 2.83, 36.18], [-17.15, 4.21, 33.74], [-19.53, 2.75, 33.83], [-17.11, 1.38, 33.89], [-19.54, 5.17, 30.55], [-16.25, 0.16, 31.45], [-18.0, 2.54, 31.55], [-12.2, 1.4, 43.2], [-14.65, 5.57, 43.19], [-12.2, 4.18, 43.2], [-14.64, 2.79, 41.03], [-11.39, 2.79, 40.85], [-13.0, 5.57, 40.85], [-12.19, 1.39, 38.53], [-14.64, 5.57, 38.53], [-12.2, 4.17, 38.53], [-14.64, 2.74, 36.21], [-11.4, 2.84, 36.18], [-12.97, 5.51, 36.17], [-12.17, 1.39, 33.88], [-14.62, 5.59, 33.86], [-12.13, 4.2, 33.73], [-14.65, 2.92, 31.84], [-11.33, 2.58, 31.51], [-12.92, 0.14, 31.4]], "largest_force_eV_per_A": 0.025}, "run_times": ["structure search with the learned potential PET-MAD and D3 (192 atoms): 497 s on 16 vCPUs (AMD EPYC).", "r²SCAN+rVV10 potentials and edges of a bulk crystal in our DFT code (4 atoms): 7 s on 16 vCPUs (Intel Xeon).", "HSE06 band edges of a bulk crystal in our DFT code (4 atoms): 6 s on 16 vCPUs (AMD EPYC).", "r²SCAN+rVV10 relaxation of a slab in our DFT code, 7 runs (72 to 192 atoms): 121 to 2,449 s each on 16 vCPUs (Intel Xeon).", "r²SCAN+rVV10 single point of a slab in our DFT code, 3 runs (192 atoms): 378 to 417 s each on 60 vCPUs (AMD EPYC, Intel Xeon).", "r²SCAN+rVV10 single point of a slab in our DFT code, 4 runs (72 to 120 atoms): 71 to 244 s each on 16 vCPUs (Intel Xeon)."]}